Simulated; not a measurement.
{"material": "P2₁/m ZrSe₃(001) on R-3m CaUO₄(11-20)", "family": "junctions of semiconductors and insulators", "design": {"substrate": "CaUO4", "film": "ZrSe3", "fit": 1}, "method": "One abrupt interface between two stoichiometric slabs in vacuum, at 0 K, with the film strained to the substrate. Indices are on the axes of each space group's standard setting. Each crystal was relaxed beforehand in r²SCAN+rVV10 in VASP. The learned potential PET-MAD ranked its faces and endings, and with D3 chose the arrangement, and but for magnetic metals and some other magnets set the film's thinning and inner displacements and each slab's far face, which DFT holds as they are. r²SCAN+rVV10 in our DFT code (PAW, 480 eV, dipole correction) relaxed up to 6 Å on each side of the interface, and the same atoms of each slab alone, for up to three pairs of endings. The values are those of the pair with the highest work of separation less the cost of its two cuts, which is the potential's less what the bare slabs gain in DFT. Band edges are those of the unstrained bulk crystals in HSE06, plus any spin–orbit shift from r²SCAN in VASP, lined up by the atoms' potentials in each slab's middle, and followed to the interface along any field there.", "check_against_measurements": {"summary": "The valence offsets were compared with published measurements on 103 pairs, whatever face was measured, and the conduction offsets on 40, many of them derived from measured gaps. They were 0.91 and 0.93 eV off (root mean square). Half of the valence offsets were within 0.38 eV, but 19 missed by over 1 eV, and the worst by 3.9 eV. Sorted afterwards, those with a face that is said to be made neutral by a partly filled plane, or with a warning of a field, did no better than predicting no change, and those with a gap of over 6 eV were about 1.2 eV off. The work and the dipole are unchecked. About a fifth of the library was added after this comparison: most of its magnets, ordered alloys and semimetals, every crystal of over 24 atoms, and those with Pr, Nd or a noble gas.", "properties": {"valence offset": {"bar": "missed, with a mean error in a change of 0.92 eV, against a bar of 0.35 and 1.76 for predicting no change", "least_change_taken_as_resolved": "0.95 eV"}, "conduction offset": {"bar": "missed, with a mean error in a change of 0.70 eV, against a bar of 0.35 and 1.42 for predicting no change", "least_change_taken_as_resolved": "0.95 eV"}}}, "warnings": ["Nothing tests how far the two crystals would react in time, or whether this interface could be grown. Other faces, endings or oxygen contents can give very different values."], "substrate": {"formula": "CaUO4", "space_group": "R-3m", "lattice_lengths_A": [3.857, 3.857, 17.635], "face": "(11-20)", "cells_in_the_ending": 1, "outer_planes_before_relaxing": "CaUO₄, CaUO₄ at 1.9 Å", "on_the_relaxed_bare_face": "each element's outermost atom lies at a depth of 0.0 Å for O, 0.1 Å for Ca and 0.2 Å for U", "hse06_gap_eV": 3.59, "r2scan_rvv10_gap_without_spin_orbit_coupling_eV": 2.54, "spin_orbit_coupling_included": true, "bare_ionisation_energy_eV": 6.29, "bare_electron_affinity_eV": 2.7}, "film": {"formula": "ZrSe3", "space_group": "P2_1/m", "lattice_lengths_A": [5.418, 3.761, 9.544], "face": "(001)", "cells_in_the_ending": 1, "outer_planes_before_relaxing": "Se₂, Zr at 1.7 Å, Se at 2.6 Å", "on_the_relaxed_bare_face": "each element's outermost atom lies at a depth of 0.0 Å for Se and 1.7 Å for Zr", "note": "The lattice lengths are the unstrained crystal's, and the bare levels the strained film's.", "hse06_gap_eV": 0.95, "r2scan_rvv10_gap_without_spin_orbit_coupling_eV": 0.56, "spin_orbit_coupling_included": true, "bare_ionisation_energy_eV": 5.63, "bare_electron_affinity_eV": 4.69}, "fit": "2 cells of ZrSe₃(001) on 1 of CaUO₄(11-20), with [110] along [1-10-1], in 39.3 Å² and 108 atoms; the film is strained by +1.4% and −5.0% in the plane and +2.0% along its normal", "values": {"valence_offset_eV": 0.52, "conduction_offset_eV": -2.12, "work_of_separation_J_per_m2": 0.44, "shortest_distance_across_A": 3.16, "interface_dipole_eV": -0.14, "alignment": "straddling (type I), with the lower conduction edge in ZrSe₃ and the higher valence edge in ZrSe₃"}, "standard_errors": {}, "definitions": {"valence_offset_eV": "The film's valence edge less the substrate's.", "conduction_offset_eV": "The film's conduction edge less the substrate's.", "work_of_separation_J_per_m2": "The energy to part the interface into two relaxed slabs, with the film still strained.", "shortest_distance_across_A": "The shortest distance between an atom of the substrate and one of the film.", "interface_dipole_eV": "How far joining raises the film's levels against the substrate's, from where a common vacuum level puts them."}, "search": ["the learned potential PET-MAD, with D3's dispersion, relaxed 32 placings, and has a work of separation of 0.55 J/m² for this one", "CaUO₄ ends, before relaxing and in one cell of its face, in CaUO₄, CaUO₄ at 1.9 Å", "ZrSe₃ ends, before relaxing and in one cell of its face, in Se₂, Zr at 1.7 Å, Se at 2.6 Å"], "other_endings": [], "bonding": "shortest distance across 3.16 Å (Se–Ca, the film's atom first); contacts within 1.17 times their covalent radii and 0.7 Å of both atoms' shortest: Se–Ca 2.5 per nm² at 3.16 Å, Se–U 2.5 per nm² at 3.21 Å", "structure": {"cell_A": [[6.286, 0.0, 0.0], [-2.367, 6.248, 0.0], [0.0, 0.0, 60.48]], "symbols": "Ca U O O O O Ca U O O O O Ca U O O O O Ca U O O O O Ca U O O O O Ca U O O O O Ca U O O O O Ca U O O O O Ca U O O O O Ca U O O O O Se Se Zr Se Se Zr Se Se Se Se Zr Se Se Zr Se Se Se Se Zr Se Se Zr Se Se Se Se Zr Se Se Zr Se Se Se Se Zr Se Se Zr Se Se Se Se Zr Se Se Zr Se Se", "substrate_atoms": 60, "positions_from_the_learned_potential_A": [[-1.17, 3.12, 7.39], [0.79, 6.24, 7.43], [2.89, 2.1, 7.27], [1.06, 4.12, 7.28], [4.98, 0.62, 7.23], [-1.02, 5.61, 7.23], [-2.36, 6.24, 9.19], [1.97, 3.12, 9.15], [1.73, 5.42, 9.29], [2.2, 0.82, 9.28], [3.82, 3.82, 9.15], [0.11, 2.42, 9.15], [-1.18, 3.12, 11.14], [0.78, 6.24, 11.17], [2.87, 2.3, 11.12], [1.05, 3.95, 11.12], [4.99, 0.71, 11.17], [-1.07, 5.53, 11.17], [-2.37, 6.25, 13.06], [1.96, 3.12, 13.06], [1.66, 5.39, 13.06], [2.26, 0.86, 13.06], [3.8, 3.82, 13.06], [0.12, 2.43, 13.06], [-1.18, 3.12, 14.99], [0.78, 6.25, 14.99], [2.84, 2.27, 14.99], [1.08, 3.98, 14.99], [4.99, 0.7, 14.99], [-1.07, 5.55, 14.99], [-2.37, 6.25, 16.92], [1.96, 3.12, 16.92], [1.66, 5.39, 16.92], [2.26, 0.86, 16.92], [3.8, 3.82, 16.92], [0.12, 2.43, 16.92], [-1.18, 3.12, 18.85], [0.78, 6.25, 18.85], [2.84, 2.27, 18.85], [1.08, 3.98, 18.85], [4.99, 0.7, 18.85], [-1.07, 5.55, 18.85], [6.28, 0.0, 20.77], [1.96, 3.13, 20.75], [1.69, 5.43, 20.78], [2.23, 0.83, 20.79], [3.8, 3.84, 20.74], [0.11, 2.41, 20.74], [5.09, 3.13, 22.71], [0.77, 6.25, 22.76], [2.88, 2.3, 22.62], [1.01, 3.97, 22.61], [4.98, 0.69, 22.77], [-1.09, 5.57, 22.78], [6.26, 0.0, 24.57], [1.94, 3.13, 24.5], [1.66, 5.24, 24.64], [2.23, 1.03, 24.66], [3.76, 3.75, 24.65], [0.12, 2.51, 24.63], [-1.1, 2.99, 53.25], [2.85, 4.88, 53.25], [0.87, 3.93, 51.59], [3.04, 2.37, 50.58], [1.85, 5.5, 49.58], [4.02, 3.93, 48.58], [2.02, 2.95, 46.92], [4.05, 1.8, 46.9], [1.83, 5.36, 43.61], [3.87, 4.2, 43.59], [1.86, 3.22, 41.93], [4.03, 1.66, 40.94], [2.84, 4.78, 39.92], [5.0, 3.22, 38.93], [3.0, 2.24, 37.27], [0.71, 4.21, 37.25], [2.82, 4.64, 33.96], [4.85, 3.49, 33.93], [2.85, 2.51, 32.28], [0.69, 4.07, 31.28], [3.83, 4.07, 30.27], [1.67, 5.64, 29.28], [4.03, 1.56, 27.63], [1.71, 3.43, 27.64], [0.86, 6.12, 53.25], [0.89, 1.76, 53.25], [5.2, 0.81, 51.59], [-1.29, 5.49, 50.58], [-0.11, 2.37, 49.58], [2.06, 0.81, 48.58], [3.98, 6.08, 46.92], [-0.28, 4.92, 46.9], [-0.13, 2.23, 43.61], [1.91, 1.08, 43.59], [6.19, 0.1, 41.93], [-0.3, 4.78, 40.94], [0.88, 1.66, 39.92], [3.04, 0.1, 38.93], [-1.32, 5.37, 37.27], [5.04, 1.09, 37.25], [0.86, 1.52, 33.96], [2.9, 0.37, 33.93], [-1.48, 5.63, 32.28], [5.01, 0.95, 31.28], [1.87, 0.95, 30.28], [-0.3, 2.5, 29.28], [-0.29, 4.68, 27.64], [6.03, 0.31, 27.62]], "relaxed_positions_A": [[-1.17, 3.12, 7.39], [0.79, 6.24, 7.43], [2.89, 2.1, 7.27], [1.06, 4.12, 7.28], [4.98, 0.62, 7.23], [-1.02, 5.61, 7.23], [-2.36, 6.24, 9.19], [1.97, 3.12, 9.15], [1.73, 5.42, 9.29], [2.2, 0.82, 9.28], [3.82, 3.82, 9.15], [0.11, 2.42, 9.15], [-1.18, 3.12, 11.14], [0.78, 6.24, 11.17], [2.87, 2.3, 11.12], [1.05, 3.95, 11.12], [4.99, 0.71, 11.17], [-1.07, 5.53, 11.17], [-2.37, 6.25, 13.06], [1.96, 3.12, 13.06], [1.66, 5.39, 13.06], [2.26, 0.86, 13.06], [3.8, 3.82, 13.06], [0.12, 2.43, 13.06], [-1.18, 3.12, 14.99], [0.78, 6.25, 14.99], [2.84, 2.27, 14.99], [1.08, 3.98, 14.99], [4.99, 0.7, 14.99], [-1.07, 5.55, 14.99], [-2.37, 6.25, 16.92], [1.96, 3.12, 16.92], [1.66, 5.39, 16.92], [2.26, 0.86, 16.92], [3.8, 3.82, 16.92], [0.12, 2.43, 16.92], [-1.18, 3.12, 18.85], [0.78, 6.25, 18.85], [2.84, 2.27, 18.85], [1.08, 3.98, 18.85], [4.99, 0.7, 18.85], [-1.07, 5.55, 18.85], [6.29, -0.0, 20.77], [1.96, 3.12, 20.75], [1.67, 5.41, 20.79], [2.26, 0.84, 20.79], [3.8, 3.83, 20.76], [0.12, 2.41, 20.76], [5.1, 3.12, 22.72], [0.78, 6.25, 22.78], [2.88, 2.28, 22.65], [1.04, 3.96, 22.64], [5.0, 0.7, 22.75], [-1.08, 5.55, 22.75], [6.29, -0.0, 24.52], [1.96, 3.12, 24.49], [1.68, 5.27, 24.63], [2.24, 0.99, 24.64], [3.78, 3.76, 24.67], [0.14, 2.49, 24.66], [-1.12, 3.0, 53.24], [2.83, 4.89, 53.24], [0.85, 3.94, 51.58], [3.02, 2.38, 50.57], [1.83, 5.5, 49.57], [4.0, 3.94, 48.57], [2.0, 2.96, 46.92], [4.03, 1.81, 46.9], [1.82, 5.36, 43.6], [3.85, 4.21, 43.58], [1.84, 3.23, 41.92], [4.01, 1.67, 40.93], [2.82, 4.79, 39.91], [4.98, 3.23, 38.92], [2.98, 2.25, 37.26], [0.69, 4.22, 37.24], [2.8, 4.65, 33.95], [4.84, 3.5, 33.93], [2.83, 2.52, 32.27], [0.67, 4.08, 31.28], [3.81, 4.08, 30.27], [1.64, 5.65, 29.28], [4.0, 1.53, 27.59], [1.71, 3.46, 27.66], [0.84, 6.13, 53.24], [0.87, 1.77, 53.24], [5.18, 0.82, 51.58], [-1.31, 5.5, 50.57], [-0.12, 2.38, 49.57], [2.04, 0.82, 48.57], [3.96, 6.09, 46.92], [-0.3, 4.93, 46.9], [-0.14, 2.24, 43.6], [1.89, 1.09, 43.58], [6.17, 0.1, 41.92], [-0.32, 4.79, 40.93], [0.86, 1.67, 39.91], [3.02, 0.11, 38.92], [-1.34, 5.38, 37.26], [5.02, 1.09, 37.24], [0.84, 1.53, 33.95], [2.88, 0.38, 33.93], [-1.5, 5.64, 32.27], [4.99, 0.96, 31.29], [1.85, 0.96, 30.27], [-0.32, 2.52, 29.28], [-0.32, 4.65, 27.6], [6.03, 0.34, 27.65]], "largest_force_eV_per_A": 0.05}, "run_times": ["structure search with the learned potential PET-MAD and D3 (108 atoms): 162 s on 16 vCPUs (AMD EPYC).", "r²SCAN+rVV10 potentials and edges of a bulk crystal in our DFT code (6 atoms): 7 s on 16 vCPUs (AMD EPYC).", "HSE06 band edges of a bulk crystal in our DFT code (6 atoms): 53 s on 16 vCPUs (AMD EPYC).", "r²SCAN+rVV10 potentials and edges of a bulk crystal in our DFT code (8 atoms): 10 s on 16 vCPUs (AMD EPYC).", "HSE06 band edges of a bulk crystal in our DFT code (8 atoms): 9 s on 16 vCPUs (AMD EPYC).", "r²SCAN+rVV10 relaxation of a slab in our DFT code, 2 runs (60 to 108 atoms): 498 to 4,747 s each on 16 vCPUs (AMD EPYC, Intel Xeon).", "r²SCAN+rVV10 single point of a slab in our DFT code, 2 runs (60 to 108 atoms): 165 to 1,642 s each on 16 vCPUs (AMD EPYC, Intel Xeon).", "r²SCAN+rVV10 relaxation of a slab in our DFT code (48 atoms): 183 s on 16 vCPUs (Intel Xeon).", "r²SCAN+rVV10 single point of a slab in our DFT code (48 atoms): 172 s on 16 vCPUs (Intel Xeon)."]}